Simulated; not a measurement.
{"material": "Pm-3n Nb₃Ge(100) on P4₂/mnm PbO₂(100)", "family": "metals on semiconductors and insulators", "design": {"substrate": "PbO2", "film": "Nb3Ge", "fit": 1}, "method": "Our DFT code. r²SCAN+rVV10 with PAW at 480 eV and a dipole correction, on two stoichiometric slabs that meet at one interface, in vacuum. A metal's slab is about 12 Å thick, and another's about 18 to 22 Å, or less in the densest crystals. The learned potential PET-MAD, with D3, thins the strained film, relaxes each slab's far face, and searches the placings of a few stored endings. It moves a magnetic metal, and some other magnets, only as a whole, and those thin as a usual metal does. For up to three pairs of endings, DFT then relaxes up to 6 Å on each side of the interface, with the rest of the film rigid, and the same atoms of each slab alone. The values are those of the pair with the highest work of separation less the cost of its two cuts, which is the potential's less what the bare slabs gain in DFT. Band edges are the unstrained bulk crystals' in HSE06, plus spin–orbit shifts from r²SCAN in VASP where an element is as heavy as Cu (in a magnet, only with Se, Br, Te or I). They are lined up by the atoms' potentials in each slab's middle, and followed to the interface along any field there. Where a metal's carriers enter r²SCAN's own bands, they are read just behind the relaxed atoms. The crystals were relaxed once beforehand in VASP's r²SCAN+rVV10, and PET-MAD ranked their faces.", "check_against_measurements": {"summary": "The barriers were compared with published measurements on 249 pairs, whatever face was measured and with a pair's two barriers related by its measured gap, and were 0.45 eV off for electrons and 0.53 for holes (root mean square), with the largest misses on wide gaps. Their differences between two substrates under one metal beat predicting none, though for electrons only narrowly without the gaps of over 5 eV, but those between two metals on one substrate didn't: they were 0.44 eV off against 0.38, though 70% of those measured at 0.2 eV or more had the right sign. The works were compared with those of 62 pairs, mostly from liquid drops on ceramics or glass and then raised by 28% (the median by which the solid metals' calculated surface energies exceed their liquids' measured surface tensions), and were 0.76 J/m² too high on average, most of all on nitrides, SiC and diamond, and their differences were worse than predicting none (1.04 against 0.54 J/m²). The dipole is unchecked. Where two metals' barriers were calculated to differ by 0.65 eV or more, the measured difference was typically a third of that, so a ranking of metals is the calculation's, and may not hold in real contacts. The 25 electron barriers that were calculated at 0.6 eV or less, with 1.5 eV or more for holes, were 0.5 eV too low on average. About a fifth of the library was added after this comparison: most of its magnets, ordered alloys and semimetals, every crystal of over 24 atoms, and those with Pr, Nd or a noble gas. Eleven electron barriers with those metals, seven of them Cr's, were then 0.77 eV off, or 0.43 without Cr on BN, which was 2.2 eV too low. Three more were stopped unfinished.", "properties": {"electron barrier": {"bar": "missed, with an error in a change of substrate of 0.63 eV, against a bar of 0.40 and 1.31 for predicting no change", "least_change_taken_as_resolved": "0.65 eV"}, "hole barrier": {"bar": "missed, with an error in a change of substrate of 0.80 eV, against a bar of 0.40 and 1.71 for predicting no change", "least_change_taken_as_resolved": "0.8 eV"}}, "failed": {"a barrier's change between two metals on one substrate": "an error of 0.44 eV, against a bar of 0.40 and 0.38 for predicting no change", "work of separation": "an error in a change of 1.04 J/m², against a bar of 0.45 and 0.54 for predicting no change"}}, "known_limit": "Against measurements of liquid metals on crystals with a gap, this method's works of separation did worse than predicting no change. They are those of ideal, clean faces, and can be many times the measured ones, above all on diamond, SiC and nitrides.", "no_result": "PbO₂ has no gap in HSE06 with spin–orbit coupling.", "run_times": ["structure search with the learned potential PET-MAD and D3 (121 atoms): 278 s on 16 vCPUs (AMD EPYC).", "r²SCAN+rVV10 potentials and edges of a bulk crystal in our DFT code (6 atoms): 19 s on 16 vCPUs (Intel Xeon).", "HSE06 band edges of a bulk crystal in our DFT code (6 atoms): 9 s on 16 vCPUs (AMD EPYC)."]}